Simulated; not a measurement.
{"material": "P6₃mc BeO(10-10) on I-42d ZnCN₂(100)", "family": "junctions of semiconductors and insulators", "design": {"substrate": "ZnCN2", "film": "BeO", "fit": 1}, "method": "One abrupt interface between two stoichiometric slabs in vacuum, at 0 K, with the film strained to the substrate. Indices are on the axes of each space group's standard setting. Each crystal was relaxed beforehand in r²SCAN+rVV10 in VASP. The learned potential PET-MAD ranked its faces and endings, and with D3 chose the arrangement, and but for magnetic metals and some other magnets set the film's thinning and inner displacements and each slab's far face, which DFT holds as they are. r²SCAN+rVV10 in our DFT code (PAW, 480 eV, dipole correction) relaxed up to 6 Å on each side of the interface, and the same atoms of each slab alone, for up to three pairs of endings. The values are those of the pair with the highest work of separation less the cost of its two cuts, which is the potential's less what the bare slabs gain in DFT. Band edges are those of the unstrained bulk crystals in HSE06, plus any spin–orbit shift from r²SCAN in VASP, lined up by the atoms' potentials in each slab's middle, and followed to the interface along any field there.", "check_against_measurements": {"summary": "The valence offsets were compared with published measurements on 103 pairs, whatever face was measured, and the conduction offsets on 40, many of them derived from measured gaps. They were 0.91 and 0.93 eV off (root mean square). Half of the valence offsets were within 0.38 eV, but 19 missed by over 1 eV, and the worst by 3.9 eV. Sorted afterwards, those with a face that is said to be made neutral by a partly filled plane, or with a warning of a field, did no better than predicting no change, and those with a gap of over 6 eV were about 1.2 eV off. The work and the dipole are unchecked. About a fifth of the library was added after this comparison: most of its magnets, ordered alloys and semimetals, every crystal of over 24 atoms, and those with Pr, Nd or a noble gas.", "properties": {"valence offset": {"bar": "missed, with a mean error in a change of 0.92 eV, against a bar of 0.35 and 1.76 for predicting no change", "least_change_taken_as_resolved": "0.95 eV"}, "conduction offset": {"bar": "missed, with a mean error in a change of 0.70 eV, against a bar of 0.35 and 1.42 for predicting no change", "least_change_taken_as_resolved": "0.95 eV"}}}, "known_limit": "Our DFT code often warns that a k-mesh, which is shifted off Γ, lacks the crystal's symmetry. For 107 bulk crystals with that warning, the HSE06 gaps were within 0.1 eV of VASP's. Its effect on the slabs is untested.", "warnings": ["Nothing tests how far the two crystals would react in time, or whether this interface could be grown. Other faces, endings or oxygen contents can give very different values."], "caution": "Some of these results are doubtful; see the notes after them.", "substrate": {"formula": "ZnCN2", "space_group": "I-42d", "lattice_lengths_A": [8.693, 8.693, 5.449], "face": "(100)", "cells_in_the_ending": 1, "outer_planes_before_relaxing": "N, ZnC at 0.5 Å, N at 1.0 Å, ZnCN₂ at 2.1 Å (the cut goes through a plane of Zn₂C₂, and leaves it partly filled, with ZnC)", "on_the_relaxed_bare_face": "each element's outermost atom lies at a depth of 0.0 Å for N, 0.4 Å for C and 0.7 Å for Zn", "hse06_gap_eV": 4.92, "r2scan_rvv10_gap_without_spin_orbit_coupling_eV": 3.79, "spin_orbit_coupling_included": true, "bare_ionisation_energy_eV": 7.32, "bare_electron_affinity_eV": 2.4}, "film": {"formula": "BeO", "space_group": "P6_3mc", "lattice_lengths_A": [2.689, 2.689, 4.366], "face": "(10-10)", "cells_in_the_ending": 1, "outer_planes_before_relaxing": "BeO, BeO at 0.8 Å, BeO at 2.3 Å", "on_the_relaxed_bare_face": "each element's outermost atom lies at a depth of 0.0 Å for O and 0.2 Å for Be", "note": "The lattice lengths are the unstrained crystal's, and the bare levels the strained film's.", "hse06_gap_eV": 9.59, "r2scan_rvv10_gap_without_spin_orbit_coupling_eV": 8.51, "spin_orbit_coupling_included": false, "bare_ionisation_energy_eV": 8.47, "bare_electron_affinity_eV": -1.12}, "fit": "4 cells of BeO(10-10) on 1 of ZnCN₂(100), with [1-210] along [001], in 47.4 Å² and 192 atoms; the film is strained by +1.3% and −0.4% in the plane and −0.3% along its normal", "values": {"valence_offset_eV": -1.16, "conduction_offset_eV": 3.51, "work_of_separation_J_per_m2": 0.67, "shortest_distance_across_A": 1.85, "interface_dipole_eV": -0.01, "alignment": "straddling (type I), with the lower conduction edge in ZnCN₂ and the higher valence edge in ZnCN₂"}, "standard_errors": {}, "definitions": {"valence_offset_eV": "The film's valence edge less the substrate's.", "conduction_offset_eV": "The film's conduction edge less the substrate's.", "work_of_separation_J_per_m2": "The energy to part the interface into two relaxed slabs, with the film still strained.", "shortest_distance_across_A": "The shortest distance between an atom of the substrate and one of the film.", "interface_dipole_eV": "How far joining raises the film's levels against the substrate's, from where a common vacuum level puts them."}, "search": ["the learned potential PET-MAD, with D3's dispersion, relaxed 30 placings of 2 pairs of endings, and has a work of separation of 0.60 J/m² for this one", "ZnCN₂ ends, before relaxing and in one cell of its face, in N, ZnC at 0.5 Å, N at 1.0 Å, ZnCN₂ at 2.1 Å (the cut goes through a plane of Zn₂C₂, and leaves it partly filled, with ZnC)", "BeO ends, before relaxing and in one cell of its face, in BeO, BeO at 0.8 Å, BeO at 2.3 Å"], "other_endings": ["in the same DFT with ZnCN₂ ending in Zn, CN₂ at 1.0 Å, N₂ at 2.1 Å, Zn₂C₂ at 2.6 Å, which ranks 0.04 J/m² behind: valence offset −2.30 eV, conduction offset +2.37 eV, dipole −0.29 eV and work of separation 0.65 J/m², with a bare ionisation energy of 6.46 eV for ZnCN₂ and Be–N nearest across (its joined cell's furthest atom, of Zn, moved 1.24 Å; less sure, for a rearranged joined cell)"], "bonding": "shortest distance across 1.85 Å (Be–N, the film's atom first); contacts within 1.17 times their covalent radii and 0.7 Å of both atoms' shortest: Be–N 2.1 per nm² at 1.85 Å, O–Zn 2.1 per nm² at 2.16 Å, Be–Zn 2.1 per nm² at 2.48 Å", "structure": {"cell_A": [[5.449, 0.0, 0.0], [0.0, 8.693, 0.0], [0.0, 0.0, 51.84]], "symbols": "N Zn C N N N C Zn Zn C N N N N Zn Zn C C N N N N C Zn Zn C N N N N Zn Zn C C N N N N C Zn Zn C N N N N Zn Zn C C N N N N C Zn Zn C N N N N Zn Zn C C N N N N C Zn Zn C N N N Zn C N Be O Be O Be O Be O Be O Be O Be O Be O Be O Be O Be O Be O Be O Be O Be O Be O Be O Be O Be O Be O Be O Be O Be O Be O Be O Be O Be O Be O Be O Be O Be O Be O Be O Be O Be O Be O Be O Be O Be O Be O Be O Be O Be O Be O Be O Be O Be O Be O Be O Be O Be O Be O Be O Be O Be O Be O", "substrate_atoms": 80, "positions_from_the_learned_potential_A": [[1.84, 4.69, 6.71], [3.45, 4.08, 7.46], [0.75, 4.89, 7.14], [5.05, 5.15, 7.57], [1.13, 1.66, 9.02], [3.37, 2.52, 8.57], [2.21, 2.1, 8.81], [4.96, 6.16, 9.19], [4.86, 2.08, 9.72], [2.12, 6.53, 9.96], [1.01, 7.02, 10.01], [3.22, 6.0, 10.01], [4.53, 0.6, 11.05], [5.04, 3.78, 10.96], [0.72, 8.32, 11.55], [3.42, 4.7, 11.6], [0.69, 3.78, 11.5], [3.43, 0.57, 11.58], [1.79, 3.71, 12.02], [2.33, 0.59, 12.1], [3.65, 6.01, 13.09], [0.43, 7.03, 13.09], [4.77, 6.52, 13.13], [2.04, 2.17, 13.31], [2.04, 6.52, 14.1], [4.77, 2.17, 14.29], [3.65, 2.68, 14.33], [0.43, 1.66, 14.33], [1.8, 4.96, 15.37], [2.29, 8.07, 15.37], [3.41, 3.95, 15.88], [0.68, 0.39, 15.88], [3.41, 8.11, 15.88], [0.68, 4.93, 15.88], [4.52, 8.07, 16.39], [5.02, 4.96, 16.39], [0.93, 1.66, 17.44], [3.16, 2.68, 17.44], [2.04, 2.17, 17.47], [4.77, 6.52, 17.66], [4.77, 2.17, 18.45], [2.04, 6.52, 18.64], [0.93, 7.03, 18.67], [3.16, 6.01, 18.67], [4.52, 0.62, 19.72], [5.02, 3.73, 19.72], [0.68, 8.3, 20.23], [3.41, 4.74, 20.23], [0.68, 3.76, 20.23], [3.41, 0.58, 20.23], [1.8, 3.73, 20.74], [2.29, 0.62, 20.74], [3.65, 6.01, 21.78], [0.43, 7.03, 21.78], [4.77, 6.52, 21.82], [2.04, 2.17, 22.01], [2.04, 6.52, 22.8], [4.77, 2.17, 22.98], [3.65, 2.68, 23.02], [0.43, 1.66, 23.02], [1.77, 4.98, 24.09], [2.31, 8.09, 24.04], [3.39, 3.97, 24.54], [0.7, 0.38, 24.56], [3.43, 8.12, 24.54], [0.67, 4.91, 24.61], [4.54, 8.08, 25.03], [5.01, 4.92, 25.13], [0.93, 1.64, 26.15], [3.17, 2.6, 26.05], [2.05, 2.12, 26.15], [4.87, 6.61, 26.36], [4.81, 2.43, 27.0], [2.21, 6.6, 27.36], [1.08, 6.94, 27.22], [3.4, 6.28, 27.56], [5.19, 3.5, 28.57], [3.73, 4.92, 28.87], [0.99, 3.61, 28.64], [2.17, 3.58, 28.84], [0.84, 0.64, 44.91], [0.84, 7.85, 45.13], [4.93, 7.31, 44.51], [4.93, 5.65, 44.45], [4.93, 0.76, 42.82], [4.93, 7.83, 42.85], [0.84, 7.3, 42.1], [0.84, 5.65, 42.11], [0.84, 0.77, 40.55], [0.84, 7.82, 40.54], [4.93, 7.29, 39.78], [4.93, 5.65, 39.78], [4.93, 0.77, 38.23], [4.93, 7.82, 38.22], [0.84, 7.29, 37.45], [0.84, 5.65, 37.46], [0.84, 0.77, 35.9], [0.84, 7.82, 35.9], [4.93, 7.29, 35.13], [4.93, 5.65, 35.14], [4.93, 0.8, 33.57], [4.93, 7.83, 33.58], [3.57, 7.3, 32.87], [3.57, 5.66, 32.86], [0.84, 0.81, 31.18], [0.83, 7.81, 31.23], [4.92, 7.19, 30.76], [4.88, 5.67, 30.5], [0.84, 4.99, 44.91], [0.84, 3.5, 45.13], [4.93, 2.96, 44.51], [4.93, 1.31, 44.45], [4.93, 5.11, 42.82], [4.93, 3.48, 42.85], [0.84, 2.96, 42.1], [0.84, 1.31, 42.11], [0.84, 5.12, 40.55], [0.84, 3.48, 40.54], [4.93, 2.95, 39.78], [4.93, 1.31, 39.78], [4.93, 5.12, 38.23], [4.93, 3.48, 38.22], [0.84, 2.95, 37.45], [0.84, 1.31, 37.46], [0.84, 5.12, 35.9], [0.84, 3.48, 35.9], [4.93, 2.95, 35.13], [4.93, 1.31, 35.14], [4.93, 5.11, 33.59], [4.93, 3.48, 33.58], [3.57, 2.93, 32.82], [3.57, 1.3, 32.83], [0.85, 5.11, 31.21], [0.84, 3.48, 31.24], [4.94, 2.84, 30.59], [4.93, 1.31, 30.54], [3.56, 0.64, 44.91], [3.56, 7.85, 45.13], [2.2, 7.31, 44.51], [2.2, 5.65, 44.45], [2.2, 0.76, 42.82], [2.2, 7.83, 42.85], [3.56, 7.3, 42.1], [3.56, 5.65, 42.11], [3.56, 0.77, 40.55], [3.57, 7.82, 40.54], [2.2, 7.29, 39.78], [2.2, 5.65, 39.78], [2.2, 0.77, 38.23], [2.2, 7.82, 38.22], [3.56, 7.29, 37.45], [3.57, 5.65, 37.46], [3.56, 0.77, 35.9], [3.57, 7.82, 35.9], [2.2, 7.29, 35.13], [2.2, 5.65, 35.14], [2.2, 0.8, 33.57], [2.2, 7.82, 33.57], [0.84, 7.29, 32.86], [0.83, 5.65, 32.81], [3.56, 0.82, 31.18], [3.57, 7.83, 31.24], [2.2, 7.2, 30.77], [2.23, 5.69, 30.57], [3.56, 4.99, 44.91], [3.56, 3.5, 45.13], [2.2, 2.96, 44.51], [2.2, 1.31, 44.45], [2.2, 5.11, 42.82], [2.2, 3.48, 42.85], [3.56, 2.96, 42.1], [3.56, 1.31, 42.11], [3.56, 5.12, 40.55], [3.57, 3.48, 40.54], [2.2, 2.95, 39.78], [2.2, 1.31, 39.78], [2.2, 5.12, 38.23], [2.2, 3.48, 38.22], [3.56, 2.95, 37.45], [3.57, 1.31, 37.46], [3.56, 5.12, 35.9], [3.57, 3.48, 35.9], [2.2, 2.95, 35.13], [2.2, 1.31, 35.14], [2.19, 5.12, 33.59], [2.21, 3.48, 33.57], [0.84, 2.93, 32.81], [0.84, 1.3, 32.83], [3.55, 5.12, 31.33], [3.58, 3.49, 31.23], [2.22, 2.86, 30.53], [2.2, 1.31, 30.56]], "relaxed_positions_A": [[1.84, 4.69, 6.71], [3.45, 4.08, 7.46], [0.75, 4.89, 7.14], [5.05, 5.15, 7.57], [1.13, 1.66, 9.02], [3.37, 2.52, 8.57], [2.21, 2.1, 8.81], [4.96, 6.16, 9.19], [4.86, 2.08, 9.72], [2.12, 6.53, 9.96], [1.01, 7.02, 10.01], [3.22, 6.0, 10.01], [4.53, 0.6, 11.05], [5.04, 3.78, 10.96], [0.72, 8.32, 11.55], [3.42, 4.7, 11.6], [0.69, 3.78, 11.5], [3.43, 0.57, 11.58], [1.79, 3.71, 12.02], [2.33, 0.59, 12.1], [3.65, 6.01, 13.09], [0.43, 7.03, 13.09], [4.77, 6.52, 13.13], [2.04, 2.17, 13.31], [2.04, 6.52, 14.1], [4.77, 2.17, 14.29], [3.65, 2.68, 14.33], [0.43, 1.66, 14.33], [1.8, 4.96, 15.37], [2.29, 8.07, 15.37], [3.41, 3.95, 15.88], [0.68, 0.39, 15.88], [3.41, 8.11, 15.88], [0.68, 4.93, 15.88], [4.52, 8.07, 16.39], [5.02, 4.96, 16.39], [0.93, 1.66, 17.44], [3.16, 2.68, 17.44], [2.04, 2.17, 17.47], [4.77, 6.52, 17.66], [4.77, 2.17, 18.45], [2.04, 6.52, 18.64], [0.93, 7.03, 18.67], [3.16, 6.01, 18.67], [4.52, 0.62, 19.72], [5.02, 3.73, 19.72], [0.68, 8.3, 20.23], [3.41, 4.74, 20.23], [0.68, 3.76, 20.23], [3.41, 0.58, 20.23], [1.8, 3.73, 20.74], [2.29, 0.62, 20.74], [3.65, 6.01, 21.78], [0.43, 7.03, 21.78], [4.77, 6.52, 21.82], [2.04, 2.17, 22.01], [2.04, 6.52, 22.8], [4.77, 2.17, 22.98], [3.65, 2.68, 23.02], [0.43, 1.66, 23.02], [1.77, 4.97, 24.09], [2.32, 8.09, 24.03], [3.39, 3.97, 24.54], [0.71, 0.38, 24.55], [3.44, 8.11, 24.53], [0.66, 4.91, 24.61], [4.55, 8.07, 25.02], [5.01, 4.91, 25.15], [0.93, 1.65, 26.14], [3.18, 2.59, 26.04], [2.06, 2.12, 26.15], [4.88, 6.61, 26.37], [4.82, 2.42, 27.0], [2.21, 6.63, 27.38], [1.08, 6.96, 27.25], [3.41, 6.31, 27.58], [5.18, 3.5, 28.57], [3.73, 4.92, 28.86], [0.98, 3.61, 28.64], [2.16, 3.58, 28.83], [0.84, 0.64, 44.93], [0.84, 7.85, 45.14], [4.93, 7.31, 44.52], [4.93, 5.65, 44.46], [4.93, 0.76, 42.84], [4.93, 7.83, 42.86], [0.84, 7.3, 42.12], [0.84, 5.65, 42.12], [0.84, 0.77, 40.56], [0.84, 7.82, 40.56], [4.93, 7.29, 39.79], [4.93, 5.65, 39.8], [4.93, 0.77, 38.24], [4.93, 7.82, 38.24], [0.84, 7.29, 37.47], [0.84, 5.65, 37.47], [0.84, 0.77, 35.92], [0.84, 7.82, 35.92], [4.93, 7.29, 35.15], [4.93, 5.65, 35.15], [4.93, 0.8, 33.58], [4.93, 7.82, 33.59], [3.57, 7.3, 32.87], [3.57, 5.66, 32.87], [0.85, 0.81, 31.18], [0.83, 7.81, 31.24], [4.92, 7.19, 30.75], [4.89, 5.67, 30.52], [0.84, 4.98, 44.93], [0.84, 3.5, 45.14], [4.93, 2.96, 44.52], [4.93, 1.3, 44.46], [4.93, 5.11, 42.84], [4.93, 3.48, 42.86], [0.84, 2.96, 42.12], [0.84, 1.31, 42.12], [0.84, 5.12, 40.56], [0.84, 3.48, 40.56], [4.93, 2.95, 39.79], [4.93, 1.3, 39.8], [4.93, 5.12, 38.24], [4.93, 3.48, 38.24], [0.84, 2.95, 37.47], [0.84, 1.3, 37.47], [0.84, 5.12, 35.92], [0.84, 3.48, 35.92], [4.93, 2.95, 35.15], [4.93, 1.3, 35.15], [4.94, 5.11, 33.6], [4.93, 3.48, 33.59], [3.57, 2.93, 32.82], [3.57, 1.3, 32.84], [0.85, 5.11, 31.2], [0.84, 3.48, 31.25], [4.94, 2.83, 30.59], [4.93, 1.31, 30.55], [3.56, 0.64, 44.93], [3.57, 7.85, 45.14], [2.2, 7.31, 44.52], [2.2, 5.65, 44.46], [2.2, 0.76, 42.84], [2.2, 7.83, 42.86], [3.56, 7.3, 42.12], [3.57, 5.65, 42.12], [3.57, 0.77, 40.56], [3.57, 7.82, 40.56], [2.2, 7.29, 39.79], [2.2, 5.65, 39.8], [2.2, 0.77, 38.24], [2.2, 7.82, 38.24], [3.57, 7.29, 37.47], [3.57, 5.65, 37.47], [3.57, 0.77, 35.92], [3.57, 7.82, 35.92], [2.2, 7.29, 35.15], [2.2, 5.65, 35.15], [2.2, 0.8, 33.58], [2.2, 7.82, 33.59], [0.84, 7.29, 32.86], [0.83, 5.65, 32.83], [3.56, 0.81, 31.18], [3.57, 7.82, 31.25], [2.21, 7.19, 30.77], [2.23, 5.69, 30.58], [3.56, 4.98, 44.93], [3.57, 3.5, 45.14], [2.2, 2.96, 44.52], [2.2, 1.3, 44.46], [2.2, 5.11, 42.84], [2.2, 3.48, 42.86], [3.56, 2.96, 42.12], [3.57, 1.31, 42.12], [3.57, 5.12, 40.56], [3.57, 3.48, 40.56], [2.2, 2.95, 39.79], [2.2, 1.3, 39.8], [2.2, 5.12, 38.24], [2.2, 3.48, 38.24], [3.57, 2.95, 37.47], [3.57, 1.3, 37.47], [3.57, 5.12, 35.92], [3.57, 3.48, 35.92], [2.2, 2.95, 35.15], [2.2, 1.3, 35.15], [2.19, 5.12, 33.6], [2.21, 3.48, 33.58], [0.84, 2.93, 32.82], [0.84, 1.3, 32.84], [3.55, 5.12, 31.33], [3.58, 3.49, 31.23], [2.22, 2.85, 30.53], [2.21, 1.31, 30.56]], "largest_force_eV_per_A": 0.049}, "notes_on_the_results": {"warnings": ["ZnCN₂'s bare levels, and so the dipole, are those of its partly filled plane, and may be far from a real surface's. So may the line-up, where the crystals hardly bond."]}, "run_times": ["structure search with the learned potential PET-MAD and D3 (192 atoms): 536 s on 16 vCPUs (AMD EPYC).", "r²SCAN+rVV10 potentials and edges of a bulk crystal in our DFT code, 2 runs (4 to 16 atoms): 3 to 10 s each on 16 vCPUs (AMD EPYC).", "HSE06 band edges of a bulk crystal in our DFT code, 2 runs (4 to 16 atoms): 4 to 15 s each on 16 vCPUs (AMD EPYC).", "r²SCAN+rVV10 relaxation of a slab in our DFT code, 5 runs (80 to 192 atoms): 48 to 560 s each on 16 vCPUs (AMD EPYC, Intel Xeon).", "r²SCAN+rVV10 single point of a slab in our DFT code, 5 runs (80 to 192 atoms): 43 to 203 s each on 16 vCPUs (AMD EPYC, Intel Xeon)."]}